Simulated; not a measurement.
{"subject": "Diffusion of Cl in place of Ru, with one Ru vacancy, along the Σ3 (111)[1-10] symmetric tilt boundary of RuAl (CsCl type)", "series": ["Vacancies, alone or with a guest, diffusing along the Σ3 (111)[1-10] symmetric tilt boundary of RuAl (CsCl type), in which the moving element changes", "Diffusion of Cl in place of Ru, with one Ru vacancy, along grain boundaries of RuAl (CsCl type), in which the boundary changes"], "method": "Plane-wave PAW r²SCAN, at a cutoff of 450 eV, with no spin–orbit coupling, zero-point energy, tunnelling or entropy. The periodic cell has 112 sites and one defect, 8.4 Å from its images. Its size is fixed, as are the atoms at its second boundary, 12.5 Å away. The perfect crystal's cell has 128 sites, and meshes that are about as dense. The perfect crystal's lowest form was also relaxed in r²SCAN in a cell of 432 sites. That changes its lowest energy by -0.16 eV in r²SCAN, and the segregation energies count from there. PBEsol and RPBE take r²SCAN's change. The perfect crystal's barriers are still the smaller cell's. A learned potential proposed the defect's forms and the hops between them, some of several atoms at once, within about 4.5 Å of the boundary. An optimiser of ours then relaxed on r²SCAN's forces the forms that might be lowest, and the forms and saddles of the lowest routes, aiming at 0.03 eV/Å, on 6 k-points and with a Gaussian smearing of 0.25 eV. Those runs had no spin. It passed by those of the host's hops that the potential, corrected by the case's DFT results, put about 0.3 eV or more under their route's top. Hops in which atoms pass from site to site in a ring round the cell, or that take an antisite about half its width from the rest of the defect, were left out. Each relaxed hop was traced from end to end, in steps that move no atom by more than about 1 Å, so a short one may have no points but its ends and its top. No frequencies were calculated. Each energy is a single point on 39 k-points, with a search for lower electronic states, extrapolated from a smearing of 0.15 eV. There the program solves a few k-points and interpolates to the rest, and the search's trials take a coarser mesh. The other methods are such single points on r²SCAN's deciding structures, on 39 k-points, scaled to their own volume of RuAl: PBEsol (390 eV, lengths × 0.9975) and RPBE (390 eV, lengths × 1.0131). Lengths, charges and moments are r²SCAN's. A route is a chain of hops that carries Cl on without end, at least partly along the named direction, and its migration barrier is its highest point over that defect's lowest form. A guest and its vacancy or extra atom travel together, within about half the cell's width, so routes on which they part are left out. Of the host's atoms only Ru was sent from site to site, so forms and routes with antisites weren't sought, though any that turned up count. They could raise or lower the barrier. Each migration barrier counts from the lowest state in its own cell, so where the boundary binds the mover it can have a higher one than the crystal and still carry more.", "known_errors": "In random cases without a gap, a second search, twice as hard and on another potential, changed the easiest direction's value by 0.03 eV on average (2% of the mean value), and by over 0.1 eV in 4 of 32, and the other direction's by 0.02 eV on average (1% of the mean value), and by over 0.1 eV in 3 of 32. In tests, mostly of metals' grain boundaries, a new search in a cell of about twice the area changed the easiest direction's value by 0.15 eV on average (8% of the mean value), and by over 0.1 eV in 7 of 12, and the other direction's by 0.13 eV on average (6% of the mean value), and by over 0.1 eV in 3 of 11. One ordered boundary or interface at 0 K isn't a real one, which is more disordered and has many routes. ", "lab_check": "Too few measurements could be compared to pass or fail our migration barriers in conducting compounds. The mean error of r²SCAN was 1.56 eV for 3 loosely measured activation energies of guests in films of TiN (205% of their size, with all of ours too high). Such measurements disagree widely, and a film may have open gaps between its grains.", "clean_boundary": {"method": "r²SCAN", "crystal": "CsCl type", "sigma": 3, "disorientation_deg": 60.0, "energy_J_m2": 1.557, "excess_volume_A": 0.43, "roomiest_hole_radius_A": 2.08, "roomiest_hole_radius_in_the_bulk_A": 1.67, "repeat_in_coincidence_cells": 1, "found_by": "A search of 1,140 trials on interatomic potentials, ranked by the learned PET-MAD, varied the grains' slide, the boundary's number of atoms and its repeat, at the crystal's composition. r²SCAN relaxed the lowest candidates, and this is the lowest of those that ended soundly, or the simplest that ties with it."}, "doubts": ["Some of these results are doubtful; see the notes after them."], "in_the_perfect_crystal": [{"defect": "Cl in place of Ru, with one Ru vacancy", "searched": {"PET-MAD": {"starts": 20, "forms": 4, "paths": 20}, "r²SCAN": {"forms": 3, "paths": 2, "further_tops_looked_at": 4}}, "forms": [{"form": "A", "Cl": {"neighbours_A": {"Al": [2.37, 2.54, 2.73, 2.73, 2.88, 2.89, 3.05], "Ru": [2.57, 2.59]}, "next_atom_beyond_those_A": 3.19, "Voronoi_volume_A3": 15.6, "from_the_nearest_Ru_site_A": 0.54, "Bader_charge_e": -0.94, "moment_muB": 0.02}, "emptiest_Ru_site_before_it_was_emptied": {"neighbours_A": {"Al": [2.58, 2.58, 2.58, 2.58, 2.58, 2.58, 2.58, 2.58], "Ru": [2.98, 2.98, 2.98, 2.98, 2.98, 2.98]}, "next_atom_beyond_those_A": 4.22, "Voronoi_volume_A3": 13.3}, "nearest_atom_to_that_site_now_A": 2.58, "Cl_to_that_A": 2.86, "over_the_lowest_form_eV": {"r²SCAN": 0.0}}, {"form": "B", "Cl": {"neighbours_A": {"Al": [2.41, 2.47, 2.79, 2.79, 2.83, 2.83], "Ru": [2.56, 2.57, 2.98]}, "next_atom_beyond_those_A": 3.1, "Voronoi_volume_A3": 15.0, "from_the_nearest_Ru_site_A": 0.54, "Bader_charge_e": -0.9}, "emptiest_Ru_site_before_it_was_emptied": {"neighbours_A": {"Al": [2.58, 2.58, 2.58, 2.58, 2.58, 2.58, 2.58, 2.58], "Ru": [2.98, 2.98, 2.98, 2.98, 2.98, 2.98]}, "next_atom_beyond_those_A": 4.22, "Voronoi_volume_A3": 13.3}, "nearest_atom_to_that_site_now_A": 2.5, "Cl_to_that_A": 4.76, "over_the_lowest_form_eV": {"r²SCAN": 0.45}}], "main_hops": [{"hop": 1, "between_forms": ["A", "A"], "atoms_that_move_A": [["Cl", 2.64]], "Cl_at_the_top": {"neighbours_A": {"Al": [2.37, 2.38, 2.38, 2.38]}, "next_atom_beyond_those_A": 3.34, "Voronoi_volume_A3": 18.3, "Bader_charge_e": -1.06}, "top_over_its_two_ends_eV": {"r²SCAN": [0.54, 0.54]}, "top_over_the_lowest_form_eV": {"r²SCAN": 0.54}}, {"hop": 2, "between_forms": ["B", "A"], "atoms_that_move_A": [["Ru", 2.97], ["Cl", 0.98]], "Cl_at_the_top": {"neighbours_A": {"Al": [2.38, 2.51, 2.73, 2.79, 2.84, 2.84], "Ru": [2.51, 2.62, 2.85]}, "next_atom_beyond_those_A": 3.1, "Voronoi_volume_A3": 15.1, "Bader_charge_e": -0.91}, "top_over_its_two_ends_eV": {"r²SCAN": [1.84, 2.29]}, "top_over_the_lowest_form_eV": {"r²SCAN": 2.29}}], "lowest_route_in_any_direction": {"hops_in_a_repeat": 6, "repeat_A": 2.98, "highest_hop": 2, "migration_barrier_eV": {"r²SCAN": 2.29, "PBEsol": 2.36, "RPBE": 2.15}}}], "at_the_boundary": [{"defect": "Cl in place of Ru, with one Ru vacancy", "searched": {"PET-MAD": {"starts": 50, "forms": 30, "paths": 193}, "r²SCAN": {"forms": 4, "paths": 4, "further_tops_looked_at": 5}}, "forms": [{"form": "A", "Cl": {"height_A": 0.0, "neighbours_A": {"Al": [2.59, 2.59, 2.6]}, "next_atom_beyond_those_A": 3.15, "Voronoi_volume_A3": 19.6, "from_the_nearest_Ru_site_A": 1.16, "Bader_charge_e": -1.0}, "emptiest_Ru_site_before_it_was_emptied": {"height_A": 1.16, "neighbours_A": {"Ru": [2.32, 2.83, 2.83, 2.83], "Al": [2.56, 2.56, 2.56, 2.6, 2.7, 2.7, 2.7]}, "next_atom_beyond_those_A": 3.96, "Voronoi_volume_A3": 13.6}, "nearest_atom_to_that_site_now_A": 1.16, "Cl_to_that_A": 1.16, "over_the_lowest_form_eV": {"r²SCAN": 0.0}}, {"form": "B", "Cl": {"height_A": 1.15, "neighbours_A": {"Ru": [2.28], "Al": [2.33]}, "next_atom_beyond_those_A": 2.62, "Voronoi_volume_A3": 14.5, "from_the_nearest_Ru_site_A": 0.51, "Bader_charge_e": -0.97}, "emptiest_Ru_site_before_it_was_emptied": {"height_A": 1.16, "neighbours_A": {"Ru": [2.32, 2.83, 2.83, 2.83], "Al": [2.56, 2.56, 2.56, 2.6, 2.7, 2.7, 2.7]}, "next_atom_beyond_those_A": 3.96, "Voronoi_volume_A3": 13.6}, "nearest_atom_to_that_site_now_A": 1.93, "Cl_to_that_A": 4.43, "over_the_lowest_form_eV": {"r²SCAN": 2.35}}], "main_hops": [{"hop": 1, "between_forms": ["one that isn't listed", "B"], "atoms_that_move_A": [["Ru", 1.94], ["Ru", 1.88], ["Cl", 1.4]], "Cl_at_the_top": {"height_A": 0.72, "neighbours_A": {"Al": [2.25, 2.28], "Ru": [2.33, 2.49]}, "next_atom_beyond_those_A": 2.96, "Voronoi_volume_A3": 16.2, "Bader_charge_e": -1.0}, "top_over_the_lowest_form_eV": {"r²SCAN": 2.93}}, {"hop": 2, "between_forms": ["B", "B"], "atoms_that_move_A": [["Cl", 3.34], ["Ru", 1.84], ["Ru", 1.84]], "Cl_at_the_top": {"height_A": 0.53, "neighbours_A": {"Al": [2.18, 2.2], "Ru": [2.38, 2.58, 2.73]}, "next_atom_beyond_those_A": 2.78, "Voronoi_volume_A3": 15.6, "Bader_charge_e": -1.03}, "top_over_its_two_ends_eV": {"r²SCAN": [0.6, 0.6]}, "top_over_the_lowest_form_eV": {"r²SCAN": 2.95}}], "lowest_route_along_[1-10]": {"hops_in_a_repeat": 5, "repeat_A": {"[1-10]": 2.11, "[11-2]": 3.65}, "highest_hop": 2, "migration_barrier_eV": {"r²SCAN": 2.95, "PBEsol": 2.89, "RPBE": 2.88}}, "lowest_route_along_[11-2]": {"hops_in_a_repeat": 5, "repeat_A": {"[1-10]": 2.11, "[11-2]": 3.65}, "highest_hop": 2, "migration_barrier_eV": {"r²SCAN": 2.95, "PBEsol": 2.89, "RPBE": 2.88}}}], "result": {"in the perfect crystal": {"migration_barrier_eV": {"r²SCAN": 2.29, "PBEsol": 2.36, "RPBE": 2.15}}, "along [1-10]": {"migration_barrier_eV": {"r²SCAN": 2.95, "PBEsol": 2.89, "RPBE": 2.88}}, "along [11-2]": {"migration_barrier_eV": {"r²SCAN": 2.95, "PBEsol": 2.89, "RPBE": 2.88}}, "segregation_energy_eV_negative_if_bound": {"r²SCAN": -3.13, "PBEsol": -3.17, "RPBE": -3.0}, "easiest_top_over_the_lowest_state_in_the_perfect_crystal_eV": {"r²SCAN": -0.18, "PBEsol": -0.28, "RPBE": -0.12}, "easiest_direction_less_the_perfect_crystal_eV": {"r²SCAN": 0.66, "PBEsol": 0.53, "RPBE": 0.73}, "agreement": "The methods agree on the sign. In r²SCAN, PBEsol and RPBE the migration barrier is higher along the boundary. They span 0.20 eV, or 27% of the largest.", "with_the_segregation_energy_counted": {"about": "That difference plus the segregation energy is the change in the activation energy of the flux that this defect carries, while it's dilute and in equilibrium with the perfect crystal. A strongly bound one soon fills its sites, and then gains less. Another defect may carry more.", "easiest_direction_less_the_perfect_crystal_eV": {"r²SCAN": -2.47, "PBEsol": -2.64, "RPBE": -2.27}, "agreement": "The methods agree on the sign. In r²SCAN, PBEsol and RPBE that flux has a lower activation energy along the boundary. They span 0.37 eV, or 14% of the largest."}, "log10_rates": {"about": "The common logarithm of (kT/h) exp(−E/kT), per second, with that migration barrier as E. The prefactor is assumed, and entropies and correlation are left out, so it may be off by a few powers of ten. It's for a defect that is already there.", "at_100_C": {"easiest direction": {"r²SCAN": -27.0, "PBEsol": -26.1, "RPBE": -26.0, "spread": 1.0}, "perfect crystal": {"r²SCAN": -18.0, "PBEsol": -19.0, "RPBE": -16.1, "spread": 2.9}}, "at_400_C": {"easiest direction": {"r²SCAN": -8.9, "PBEsol": -8.5, "RPBE": -8.4, "spread": 0.5}, "perfect crystal": {"r²SCAN": -4.0, "PBEsol": -4.5, "RPBE": -2.9, "spread": 1.6}}}}, "structures": {"of": "Cl in place of Ru, with one Ru vacancy, at the boundary, relaxed in r²SCAN", "cell_A": [[8.4373, 0.0, 0.0], [4.2186, 7.3069, 0.0], [0.0, 0.0, 24.9677]], "boundary_at_z_A": 12.48, "symbols": "Al Al Al Al Al Al Al Al Al Al Al Al Ru Ru Ru Ru Ru Ru Ru Ru Al Al Al Al Al Al Al Al Al Al Al Al Al Al Al Al Al Al Al Al Al Al Al Al Al Al Al Al Al Al Al Al Al Al Al Al Al Al Al Al Al Al Al Al Ru Ru Ru Ru Ru Ru Ru Ru Ru Ru Ru Ru Ru Ru Ru Ru Ru Ru Ru Ru Ru Ru Ru Ru Ru Ru Ru Ru Ru Ru Ru Ru Ru Ru Ru Ru Ru Ru Ru Ru Ru Ru Ru Ru Ru Ru Cl", "lowest_form_A": [[4.22, 1.22, 0.0], [2.11, 2.44, 1.96], [2.11, 2.44, 23.01], [6.33, 4.87, 0.0], [4.22, 6.09, 1.96], [4.22, 6.09, 23.01], [8.44, 1.22, 0.0], [6.33, 2.44, 1.96], [6.33, 2.44, 23.01], [10.55, 4.87, 0.0], [8.44, 6.09, 1.96], [8.44, 6.09, 23.01], [2.11, 0.0, 1.16], [2.11, 0.0, 23.81], [4.22, 3.65, 1.16], [4.22, 3.65, 23.81], [6.33, 0.0, 1.16], [6.33, 0.0, 23.81], [8.44, 3.65, 1.16], [8.44, 3.65, 23.81], [2.11, -0.0, 3.76], [4.22, 1.22, 5.35], [2.11, 2.44, 7.11], [2.11, 0.0, 8.88], [4.21, 1.21, 10.46], [2.11, 2.59, 12.48], [4.21, 1.21, 14.5], [2.11, 0.0, 16.09], [2.11, 2.44, 17.86], [4.22, 1.22, 19.62], [2.11, -0.0, 21.2], [4.22, 3.65, 3.74], [6.33, 4.87, 5.35], [4.22, 6.09, 7.11], [4.23, 3.65, 8.71], [6.33, 4.88, 10.46], [4.08, 6.01, 12.48], [6.33, 4.88, 14.5], [4.23, 3.65, 16.26], [4.22, 6.09, 17.86], [6.33, 4.87, 19.62], [4.22, 3.65, 21.22], [6.33, 0.0, 3.74], [8.44, 1.22, 5.35], [6.33, 2.44, 7.11], [6.33, 0.02, 8.71], [8.45, 1.21, 10.46], [6.33, 2.44, 12.48], [8.44, 1.22, 14.5], [6.33, 0.02, 16.26], [6.33, 2.44, 17.86], [8.44, 1.22, 19.62], [6.33, 0.0, 21.22], [8.44, 3.65, 3.74], [10.55, 4.87, 5.35], [8.44, 6.09, 7.1], [8.43, 3.65, 8.71], [10.55, 4.87, 10.49], [8.57, 6.01, 12.48], [10.55, 4.87, 14.48], [8.43, 3.65, 16.26], [8.44, 6.09, 17.86], [10.55, 4.87, 19.62], [8.44, 3.65, 21.22], [4.22, 1.22, 2.62], [2.11, 2.43, 4.48], [2.11, 0.0, 6.27], [4.2, 1.21, 7.97], [2.11, 2.47, 9.82], [2.11, 2.47, 15.14], [4.2, 1.21, 17.0], [2.11, 0.0, 18.7], [2.11, 2.43, 20.48], [4.22, 1.22, 22.35], [6.33, 4.87, 2.62], [4.22, 6.09, 4.48], [4.22, 3.65, 6.23], [6.33, 4.89, 7.97], [4.19, 6.07, 9.82], [4.23, 3.65, 11.31], [4.23, 3.64, 13.66], [4.19, 6.07, 15.14], [6.33, 4.89, 17.0], [4.22, 3.65, 18.74], [4.22, 6.09, 20.48], [6.33, 4.87, 22.35], [8.44, 1.22, 2.62], [6.33, 2.43, 4.49], [6.33, -0.0, 6.23], [8.46, 1.21, 7.97], [6.33, 2.44, 9.81], [6.33, 0.02, 11.31], [6.33, 0.02, 13.66], [6.33, 2.44, 15.16], [8.45, 1.21, 17.0], [6.33, -0.0, 18.74], [6.33, 2.44, 20.48], [8.44, 1.22, 22.35], [10.55, 4.87, 2.61], [8.44, 6.09, 4.48], [8.44, 3.65, 6.23], [10.55, 4.87, 7.94], [8.47, 6.07, 9.82], [8.43, 3.64, 11.31], [8.42, 3.65, 13.66], [8.47, 6.07, 15.14], [10.55, 4.87, 17.02], [8.44, 3.65, 18.74], [8.44, 6.09, 20.48], [10.55, 4.87, 22.35], [2.11, -0.01, 12.49]], "top_of_the_easiest_route_A": [[4.22, 1.22, 0.0], [2.11, 2.44, 1.96], [2.11, 2.44, 23.01], [6.33, 4.87, 0.0], [4.22, 6.09, 1.96], [4.22, 6.09, 23.01], [8.44, 1.22, 0.0], [6.33, 2.44, 1.96], [6.33, 2.44, 23.01], [10.55, 4.87, 0.0], [8.44, 6.09, 1.96], [8.44, 6.09, 23.01], [2.11, 0.0, 1.16], [2.11, 0.0, 23.81], [4.22, 3.65, 1.16], [4.22, 3.65, 23.81], [6.33, 0.0, 1.16], [6.33, 0.0, 23.81], [8.44, 3.65, 1.16], [8.44, 3.65, 23.81], [2.13, -0.02, 3.77], [4.26, 1.19, 5.32], [2.14, 2.41, 7.1], [2.18, -0.06, 8.87], [4.44, 1.05, 10.2], [1.55, 2.58, 12.8], [4.11, 1.29, 14.57], [2.05, 0.03, 16.05], [2.05, 2.48, 17.88], [4.18, 1.25, 19.62], [2.08, 0.01, 21.19], [4.25, 3.64, 3.77], [6.36, 4.85, 5.39], [4.28, 6.05, 7.14], [4.31, 3.61, 8.86], [6.26, 4.87, 10.62], [4.2, 6.1, 12.54], [6.13, 5.02, 14.39], [4.17, 3.7, 16.08], [4.17, 6.12, 17.83], [6.28, 4.9, 19.59], [4.2, 3.67, 21.2], [6.36, -0.02, 3.75], [8.48, 1.19, 5.38], [6.4, 2.41, 7.12], [6.39, -0.05, 8.71], [8.57, 1.17, 10.61], [6.34, 2.47, 12.47], [8.39, 1.23, 14.46], [6.26, 0.05, 16.26], [6.28, 2.47, 17.83], [8.4, 1.24, 19.61], [6.3, 0.02, 21.22], [8.46, 3.64, 3.75], [10.59, 4.84, 5.38], [8.49, 6.04, 7.12], [8.52, 3.6, 8.72], [10.6, 4.8, 10.55], [8.4, 6.1, 12.45], [10.51, 4.88, 14.42], [8.38, 3.69, 16.28], [8.39, 6.12, 17.83], [10.51, 4.89, 19.6], [8.41, 3.67, 21.23], [4.23, 1.21, 2.62], [2.14, 2.42, 4.49], [2.15, -0.03, 6.28], [4.25, 1.19, 7.89], [2.17, 2.4, 9.76], [2.05, 0.11, 13.37], [2.0, 2.5, 15.24], [4.14, 1.26, 17.02], [2.07, 0.03, 18.67], [2.08, 2.46, 20.48], [4.21, 1.23, 22.35], [6.34, 4.86, 2.62], [4.25, 6.07, 4.5], [4.27, 3.62, 6.28], [6.37, 4.84, 8.06], [4.24, 6.06, 9.93], [4.14, 3.68, 13.46], [4.11, 6.15, 15.14], [6.27, 4.92, 16.94], [4.18, 3.68, 18.68], [4.19, 6.11, 20.47], [6.31, 4.88, 22.34], [8.45, 1.21, 2.62], [6.36, 2.42, 4.5], [6.38, -0.03, 6.24], [8.52, 1.16, 8.02], [6.47, 2.39, 9.84], [6.37, -0.02, 11.34], [6.22, 0.07, 13.66], [6.29, 2.46, 15.12], [8.4, 1.24, 17.0], [6.28, 0.03, 18.73], [6.3, 2.46, 20.47], [8.43, 1.22, 22.34], [10.56, 4.86, 2.62], [8.47, 6.06, 4.5], [8.48, 3.62, 6.24], [10.63, 4.83, 8.0], [8.49, 5.98, 9.83], [8.4, 3.68, 11.31], [8.18, 3.81, 13.74], [8.41, 6.13, 15.1], [10.51, 4.91, 16.98], [8.38, 3.69, 18.75], [8.4, 6.11, 20.47], [10.54, 4.88, 22.34], [3.46, 1.97, 11.96]]}, "notes_on_the_results": {"doubts": ["For Cl in place of Ru, with one Ru vacancy, at the boundary: its highest hop along [1-10] moves 3 atoms at once, by 7.0 Å in all, in a cell only 8.4 Å wide, so its barrier may depend on that width.", "For Cl in place of Ru, with one Ru vacancy, at the boundary: its highest hop along [11-2] moves 3 atoms at once, by 7.0 Å in all, in a cell only 8.4 Å wide, so its barrier may depend on that width."]}, "run_times": ["search for forms and paths on the learned potential PET-MAD (111 atoms): 1,506 s on 16 vCPUs (AMD EPYC).", "r²SCAN relaxations of forms, paths and saddles in the DFT code, 17 runs (111 to 127 atoms): 94 to 2,958 s each on 8 vCPUs (AMD EPYC, Intel Xeon).", "search for forms and paths on the learned potential PET-MAD, 12 runs (111 to 127 atoms): 2 to 419 s each on 8 vCPUs (AMD EPYC, Intel Xeon).", "r²SCAN single point, with a search for lower electronic states, in the DFT code, 5 runs (111 to 112 atoms): 464 to 1,717 s each on 8 vCPUs (AMD EPYC, Intel Xeon).", "PBEsol stresses of the perfect crystal, for its lattice, in the DFT code (2 atoms): 5 s on 16 vCPUs (AMD EPYC).", "PBEsol single point, with a search for lower electronic states, in the DFT code, 4 runs (111 to 112 atoms): 285 to 722 s each on 8 vCPUs (AMD EPYC, Intel Xeon).", "RPBE stresses of the perfect crystal, for its lattice, in the DFT code (2 atoms): 5 s on 16 vCPUs (AMD EPYC).", "RPBE single point, with a search for lower electronic states, in the DFT code, 4 runs (111 to 112 atoms): 301 to 1,344 s each on 8 vCPUs (AMD EPYC, Intel Xeon).", "r²SCAN single point, with a search for lower electronic states, in the DFT code, 2 runs (127 atoms): 343 to 579 s each on 16 vCPUs (Intel Xeon).", "r²SCAN single point, with a search for lower electronic states, in the DFT code, 5 runs (127 to 432 atoms): 32 to 194 s each on one H100.", "PBEsol single point, with a search for lower electronic states, in the DFT code (127 atoms): 131 s on 16 vCPUs (AMD EPYC).", "PBEsol single point, with a search for lower electronic states, in the DFT code, 2 runs (127 to 128 atoms): 20 to 26 s each on one H100.", "RPBE single point, with a search for lower electronic states, in the DFT code, 2 runs (127 atoms): 155 to 163 s each on 16 vCPUs (AMD EPYC, Intel Xeon).", "r²SCAN single point, with a search for lower electronic states, in the DFT code (128 atoms): 28 s on one H200.", "RPBE single point, with a search for lower electronic states, in the DFT code (128 atoms): 21 s on one H200.", "r²SCAN relaxation (127 atoms): 116 s on 8 vCPUs (Intel Xeon).", "r²SCAN relaxation (431 atoms): 17 s on one H100."]}